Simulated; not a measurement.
{"property": "cleavage", "host": "ZrO2", "host_structure": "polar orthorhombic", "plane": "(0 1 0)", "series": ["The cleavage of polar orthorhombic ZrO2", "The cleavage of polar orthorhombic crystals on (0 1 0)"], "definition": "The work of separation is the energy to part the crystal at a cut, per unit area, and so is the sum of the two new faces' energies. The rigid one moves the two sides apart with no atom relaxed, and the traction is its slope with the opening. The cut is the one with the lowest relaxed work that was found in the plane's own cell, and the lowest work also counts any wider cell that was searched. Griffith's toughness is the stress intensity at which a sharp mode-I crack on this plane releases the lowest work, by anisotropic elasticity in plane strain. It is given as a range over the directions of the crack's front. It leaves out lattice trapping and plastic flow, so a ductile metal's real toughness is far higher. The z axis is the plane's normal, so a slab's upper face is (0 1 0).", "method": "r²SCAN in VASP 6.6.1 (a patched build), on 48 atoms that are 20.3 Å thick, in a cell of 5.10 × 5.29 Å, with about 12.5 Å of vacuum once they're apart. The learned potential PET-MAD ranked 21 cuts of the plane's own cell, and searched the lowest for other forms, in 134 relaxations from shakes and bursts of heat. It searched 3 doubled cells likewise, for reconstructions and stepped cuts, in 3000 more. r²SCAN then relaxed the starts that are listed, and every value and structure here is DFT's. No atom was added or removed, and a reconstruction of a longer period would be missed. Forms in which N or O pairs as in a molecule were left out, where there was any other. Proposed forms in which a layer peels off were left out, since in a metastable crystal they begin another phase. So were clean faces on which the search's heat or hard shakes had put an atom on another element's site, or sunk one metal below another, which takes diffusion. The slab's middle, with 12 of its atoms, was held as in the crystal. The rest was relaxed on 8 k-points, and the energy is on 18 k-points, with Gaussian smearing of 0.07 eV and, where its faces differ, a dipole correction. A relaxation had that only if the slab has a gap and its two vacuum levels differ by over 1 eV. The closed cell has the same points in the plane, and its cut was opened by lengthening its third vector. All values are from plane waves to 600 eV and the PAW datasets Zr_sv_GW and O_GW_new. Stresses were corrected for the basis's Pulay stress. Moments, parallel on each face, were tried on the atoms that lose bonds, in the rigid cut and in any low slab with a gap under 0.6 eV. A magnetic state is given if it's over 4 meV lower, so where moments are just setting in, a traction can be too high by a few per cent of the peak. PBEsol and r²SCAN+rVV10 repeated the key energies, and the traction at r²SCAN's peak, as single points on its structures, strained to their own lattices, but for r²SCAN+rVV10, which is on r²SCAN's. HSE06 repeated the relaxed work on the unstrained structures and 8 k-points, with r²SCAN's change to the finer mesh added. The other functionals had the starting moments of r²SCAN's magnetic states, and tried no others. Bader's charges are from critic2. Neighbours are listed out to 2.49 Å, or to 1.22 times the nearest one's distance if that is more, and gaps are those on the k-mesh. There is no spin–orbit coupling, zero-point motion or temperature.", "known_errors": "On the cases calculated so far, the main method missed its check against published measurements, most of them taken from abstracts or at second hand: Griffith's toughness was off by 31% (0.18 MPa√m) at the median of 37 measured planes of brittle crystals, and too low in 25, and the order was right in 92% of the pairs whose measurements differ by over 30%. The plane of lowest toughness was one that is seen to cleave most readily in 36 of 47 crystals. In a sample of planes, a finer k-mesh or a thicker slab moved the work by under 1%, but by 3% where a face reconstructs deeply. Single points in a second code, our DFT code, on the same structures gave most works within 2%, and all within about 4%. With dispersion a slab still attracts its images: twice the vacuum raised such functionals' works by up to 0.013 J/m², which is 3% of a layered crystal's. A harder search of the wider cells was then added wherever a wider form competes, except in metallic elements, but such a plane may have a still lower one. The traction is that of the cut of the lowest rigid work, and on the learned potential another cut's peak is over 10% lower in 4% of planes.", "doubts": ["Some of these results are doubtful; see the notes after them."], "rigid_work_of_separation_J_per_m2": {"r2SCAN": 5.48, "PBEsol": 5.16, "r2SCAN+rVV10": 5.93}, "relaxed_work_of_separation_J_per_m2": {"r2SCAN": 3.71, "PBEsol": 3.45, "r2SCAN+rVV10": 4.17, "HSE06": 3.47}, "relaxed_work_of_separation_in_a_wider_cell_J_per_m2": {"r2SCAN": 3.39, "PBEsol": 3.18, "r2SCAN+rVV10": 3.91}, "agreement_on_the_lowest_work": "The methods span 0.73 J/m², or 21% of their mean size.", "peak_traction_GPa": {"r2SCAN": 42.7, "PBEsol": 41.6, "r2SCAN+rVV10": 44.1}, "agreement_on_the_traction": "The methods span 2.5 GPa, or 6% of their mean size.", "opening_at_the_peak_r2SCAN_ang": 0.45, "Griffith_toughness_r2SCAN_MPa_sqrt_m": [1.01, 1.06], "stiffness_along_the_normal_r2SCAN_GPa": 388, "cut": {"bonds_broken_in_the_cell": "4 Zr–O of 2.04 Å", "outermost_atoms": "2 O on both faces", "gap_between_its_atomic_planes_ang": 0.69, "bonds_broken_per_nm2": 14.8, "rigid_work_per_broken_bond_r2SCAN_eV": 2.3}, "perfect_crystal_r2SCAN": {"space_group": "Pca2_1 (29)", "conventional_cell_to_which_the_indices_refer": {"a_ang": 5.286, "b_ang": 5.073, "c_ang": 5.098}, "gap_eV": 4.39, "atoms": [{"element": "O", "neighbours_ang": "1 Zr at 2.038, 2 Zr at 2.160", "bader_charge_e": -1.34}, {"element": "Zr", "neighbours_ang": "1 O at 2.038, 1 O at 2.129, 1 O at 2.143, 2 O at 2.160, 2 O at 2.265", "bader_charge_e": 2.68}, {"element": "O", "neighbours_ang": "1 Zr at 2.129, 1 Zr at 2.143, 2 Zr at 2.265, 1 O at 2.543, 2 O at 2.558", "bader_charge_e": -1.35}]}, "rigid_opening_r2SCAN": {"columns": ["opening_ang", "energy_J_per_m2", "traction_GPa", "gap_eV"], "rows": ["0 | 0.0 | 0.04 | 4.39", "0.15 | 0.22 | 26.6 | 4.04", "0.3 | 0.724 | 39.0 | 3.73", "0.45 | 1.343 | 42.7 | 3.51", "0.6 | 1.98 | 41.6 | 3.36", "0.8 | 2.763 | 36.3 | 3.25", "1.05 | 3.561 | 27.8 | 3.2", "1.4 | 4.338 | 17.3 | 3.17", "1.9 | 4.942 | 8.11 | 3.16", "2.6 | 5.289 | 2.89 | 3.16", "3.6 | 5.436 | 0.61 | 3.14", "apart | 5.475 | – | 3.13"]}, "starts_on_the_coarser_mesh_r2SCAN": [{"start": "the rigid cut", "work_J_per_m2": 3.85}, {"start": "the rigid cut", "cut": {"bonds_broken_in_the_cell": "2 Zr–O of 2.13 Å, 2 Zr–O of 2.14 Å, 2 Zr–O of 2.26 Å, 2 Zr–O of 2.27 Å, 4 O–O of 2.56 Å", "outermost_atoms": "1 O on both faces", "shape": "the sides interlock by 0.37 Å"}, "work_J_per_m2": 3.87}, {"start": "the potential's lowest", "work_J_per_m2": 3.71, "ended": "as the one given"}, {"start": "a shake of the best", "work_J_per_m2": 3.71}, {"start": "the potential's lowest", "cells": 2, "cut": "another, which is stepped", "work_J_per_m2": 3.39, "ended": "as the one given"}, {"start": "the potential's lowest", "cells": 2, "work_J_per_m2": 3.45}, {"start": "a shake of the best", "cells": 2, "cut": "another, which is stepped", "work_J_per_m2": 3.39}], "relaxed_slab_r2SCAN": {"slab_gap_eV": 4.12, "ionisation_energy_of_the_highest_filled_level_which_may_be_a_surface_state_eV": 7.36, "outermost_atoms_of_either_face": [{"element": "O", "depth_ang": 0.0, "moved_outwards_ang": -0.08, "moved_sideways_ang": 1.5, "neighbours_ang": "1 Zr at 1.979, 1 Zr at 1.991", "bader_charge_e": -1.23}, {"element": "Zr", "depth_ang": 1.0, "moved_outwards_ang": -0.08, "moved_sideways_ang": 0.21, "neighbours_ang": "1 O at 1.979, 1 O at 1.991, 1 O at 2.098, 2 O at 2.202, 1 O at 2.328", "bader_charge_e": 2.58}, {"element": "O", "depth_ang": 1.84, "moved_outwards_ang": 0.08, "moved_sideways_ang": 0.08, "neighbours_ang": "1 Zr at 2.177, 1 Zr at 2.201, 1 Zr at 2.256, 1 Zr at 2.328, 2 O at 2.559, 1 O at 2.595, 1 O at 2.614", "bader_charge_e": -1.38}, {"element": "O", "depth_ang": 2.43, "moved_outwards_ang": -0.14, "moved_sideways_ang": 0.12, "neighbours_ang": "1 Zr at 2.098, 1 Zr at 2.153, 2 Zr at 2.204, 1 O at 2.524, 2 O at 2.549", "bader_charge_e": -1.33}], "structure": {"cell_ang": [[5.098, 0.0, 0.0], [0.0, 5.286, 0.0], [0.0, 0.0, 32.1]], "atoms_ang": ["O 0.478 -0.846 6.334", "O -2.071 -1.797 6.334", "Zr -1.168 -0.349 7.336", "Zr -3.717 -2.294 7.336", "O -2.475 -4.075 8.174", "O 0.074 -3.854 8.174", "O 0.013 -1.328 8.767", "O -2.537 -1.315 8.767", "Zr -3.775 -5.058 9.617", "Zr -1.226 -2.871 9.617", "O -3.111 -3.333 10.599", "O -0.562 -4.596 10.599", "O -0.604 -1.969 11.361", "O -3.153 -0.674 11.361", "Zr -1.281 -0.177 12.329", "Zr -3.831 -2.466 12.329", "O -2.552 -4.066 13.326", "O -0.003 -3.863 13.326", "O -0.001 -1.214 13.699", "O -2.551 -1.429 13.699", "Zr -3.819 -5.124 14.699", "Zr -1.270 -2.805 14.699", "O -3.098 -3.352 15.707", "O -0.549 -4.577 15.707", "O -0.549 -1.934 16.395", "O -3.098 -0.709 16.395", "Zr -1.270 -0.162 17.403", "Zr -3.819 -2.481 17.403", "O -2.551 -4.072 18.403", "O -0.001 -3.857 18.403", "O -0.003 -1.220 18.776", "O -2.552 -1.423 18.776", "Zr -3.831 -5.109 19.773", "Zr -1.281 -2.820 19.773", "O -3.153 -3.317 20.741", "O -0.604 -4.612 20.741", "O -0.562 -1.953 21.503", "O -3.111 -0.690 21.503", "Zr -1.226 -0.228 22.485", "Zr -3.775 -2.415 22.485", "O -2.537 -3.958 23.335", "O 0.013 -3.971 23.335", "O 0.074 -1.211 23.928", "O -2.475 -1.432 23.928", "Zr -3.717 -4.937 24.766", "Zr -1.168 -2.992 24.766", "O -2.071 -4.440 25.768", "O 0.478 -3.489 25.768"]}}, "slab_in_the_wider_cell_r2SCAN": {"cell": "5.29 × 10.20 Å", "sort": "a stepped cut, which shares the atoms otherwise between the sides", "slab_gap_eV": 4.07, "ionisation_energy_of_the_highest_filled_level_which_may_be_a_surface_state_eV": 7.96, "outermost_atoms_of_either_face": [{"element": "O", "depth_ang": 0.0, "neighbours_ang": "1 Zr at 1.939, 1 Zr at 1.977", "bader_charge_e": -1.2}, {"element": "O", "depth_ang": 0.04, "neighbours_ang": "1 Zr at 1.959, 1 Zr at 2.016", "bader_charge_e": -1.24}, {"element": "O", "depth_ang": 0.2, "neighbours_ang": "2 Zr at 1.962", "bader_charge_e": -1.22}, {"element": "O", "depth_ang": 0.35, "neighbours_ang": "1 Zr at 1.965, 1 Zr at 2.024", "bader_charge_e": -1.24}, {"element": "Zr", "depth_ang": 1.0, "neighbours_ang": "1 O at 1.939, 1 O at 2.016, 2 O at 2.116, 1 O at 2.131", "bader_charge_e": 2.59}], "structure": {"cell_ang": [[0.0, 5.286, 0.0], [-10.196, 0.0, 0.0], [0.0, 0.0, 33.5]], "atoms_ang": ["Zr -3.733 -5.228 10.249", "Zr -1.568 -2.699 10.528", "Zr 1.237 -4.973 10.228", "Zr 3.880 -2.871 10.303", "O -2.465 -3.436 6.687", "O 0.403 -3.388 6.643", "O 2.083 -3.373 11.315", "O 4.578 -4.639 11.251", "O -0.427 -1.913 11.988", "O -2.898 -0.966 11.836", "O 5.486 -1.089 6.989", "O 2.661 -1.155 6.841", "Zr -0.947 0.932 7.645", "Zr -3.715 -2.524 7.890", "Zr 3.949 -0.316 8.054", "Zr 1.405 -2.235 7.898", "O -2.429 -4.101 9.154", "O -0.014 -3.274 9.214", "O 2.569 -3.940 8.800", "O 5.174 -3.934 8.780", "O 0.225 -0.600 8.504", "O -2.503 -1.434 9.167", "O 5.125 -1.397 9.478", "O 2.607 -1.275 9.484", "Zr -3.819 -5.124 15.388", "Zr -1.270 -2.805 15.388", "Zr 1.279 -5.124 15.388", "Zr 3.828 -2.805 15.388", "O -3.198 -3.541 11.459", "O -0.551 -4.597 11.310", "O 2.000 -3.352 16.396", "O 4.549 -4.577 16.396", "O -0.549 -1.934 17.085", "O -3.098 -0.709 17.085", "O 4.518 -1.976 12.067", "O 1.955 -0.662 12.009", "Zr -1.216 -0.163 13.017", "Zr -3.872 -2.494 13.093", "Zr 3.776 -0.166 12.954", "Zr 1.325 -2.465 12.992", "O -2.548 -4.099 14.018", "O 0.004 -3.845 14.010", "O 2.554 -4.072 14.029", "O 5.090 -3.882 14.025", "O -0.001 -1.214 14.388", "O -2.551 -1.429 14.388", "O 5.097 -1.214 14.388", "O 2.548 -1.429 14.388", "Zr -3.872 -5.137 20.387", "Zr -1.216 -2.806 20.463", "Zr 1.325 -5.108 20.488", "Zr 3.776 -2.809 20.527", "O -3.098 -3.352 16.396", "O -0.549 -4.577 16.396", "O 1.955 -3.304 21.471", "O 4.518 -4.619 21.413", "O -0.551 -1.954 22.170", "O -3.198 -0.898 22.021", "O 4.549 -1.934 17.085", "O 2.000 -0.709 17.085", "Zr -1.270 -0.162 18.092", "Zr -3.819 -2.481 18.092", "Zr 3.828 -0.162 18.092", "Zr 1.279 -2.481 18.092", "O -2.551 -4.072 19.092", "O -0.001 -3.857 19.092", "O 2.548 -4.072 19.092", "O 5.097 -3.857 19.092", "O 0.004 -1.202 19.471", "O -2.548 -1.456 19.462", "O 5.090 -1.239 19.455", "O 2.554 -1.429 19.451", "Zr -3.715 -5.167 25.591", "Zr -0.947 -1.710 25.835", "Zr 1.405 -4.878 25.582", "Zr 3.949 -2.959 25.426", "O -2.898 -3.609 21.644", "O -0.427 -4.556 21.492", "O 2.661 -3.797 26.640", "O 5.486 -3.732 26.492", "O 0.403 -0.745 26.837", "O -2.465 -0.793 26.793", "O 4.578 -1.996 22.229", "O 2.083 -0.730 22.165", "Zr -1.568 -0.056 22.953", "Zr -3.733 -2.585 23.231", "Zr 3.880 -0.228 23.177", "Zr 1.237 -2.330 23.252", "O -2.503 -4.077 24.313", "O 0.225 -3.243 24.976", "O 2.607 -3.918 23.996", "O 5.125 -4.040 24.002", "O -0.014 -0.631 24.267", "O -2.429 -1.458 24.326", "O 5.174 -1.291 24.700", "O 2.569 -1.297 24.680"]}}, "notes_on_the_results": {"doubts": ["HSE06 wasn't run in the wider cell."]}, "run_times": ["r²SCAN relaxation of the crystal, in VASP (12 atoms): 306 s on 32 vCPUs (AMD EPYC).", "a search of cuts and their faces on the learned potential PET-MAD (48 atoms): 549 s on 16 vCPUs (AMD EPYC).", "r²SCAN relaxation of a slab, in VASP, 10 runs (48 to 96 atoms): 1,056 to 8,643 s each on 32 vCPUs (AMD EPYC, Intel Xeon).", "r²SCAN relaxation of a slab, from a shake, in VASP, 2 runs (48 to 96 atoms): 2,783 to 8,483 s each on 32 vCPUs (AMD EPYC, Intel Xeon).", "r²SCAN single point of a slab, in VASP, 7 runs (48 to 96 atoms): 312 to 5,845 s each on 32 vCPUs (AMD EPYC, Intel Xeon).", "r²SCAN single point of the closed cell, in VASP, 2 runs (48 atoms): 212 to 327 s each on 32 vCPUs (AMD EPYC, Intel Xeon).", "r²SCAN single point of a partly opened cut, in VASP, 10 runs (48 atoms): 254 to 513 s each on 32 vCPUs (AMD EPYC, Intel Xeon).", "PBEsol relaxation of the crystal, in VASP (12 atoms): 161 s on 32 vCPUs (AMD EPYC).", "PBEsol single point of the closed cell, in VASP (48 atoms): 384 s on 32 vCPUs (AMD EPYC).", "PBEsol single point of a slab, in VASP, 4 runs (48 to 96 atoms): 482 to 4,077 s each on 32 vCPUs (AMD EPYC).", "PBEsol single point of a partly opened cut, in VASP (48 atoms): 260 s on 32 vCPUs (AMD EPYC).", "r²SCAN+rVV10 single point of the closed cell, in VASP (48 atoms): 272 s on 32 vCPUs (AMD EPYC).", "r²SCAN+rVV10 single point of a slab, in VASP, 4 runs (48 to 96 atoms): 522 to 5,294 s each on 32 vCPUs (AMD EPYC).", "r²SCAN+rVV10 single point of a partly opened cut, in VASP (48 atoms): 332 s on 32 vCPUs (AMD EPYC).", "HSE06 single point of the closed cell, in VASP (48 atoms): 6,277 s on 32 vCPUs (AMD EPYC).", "HSE06 single point of a slab, in VASP (48 atoms): 11,862 s on 32 vCPUs (AMD EPYC).", "a search of faces in a wider cell on the learned potential PET-MAD, 6 runs (96 atoms): 2,159 to 9,339 s each on 16 vCPUs (AMD EPYC, Intel Xeon).", "r²SCAN phonons and stiffness of the unstrained crystal, in VASP (24 atoms): 2,565 s on 32 vCPUs (AMD EPYC)."]}